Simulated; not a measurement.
{"series": "Local modes of N_P–O_P(0) across hosts", "what_changes": "the host", "about": "These values are gathered from the members' own records, and the series may have further members that aren't given here. A pair of members is compared in the methods that have both. The methods disagree on it if two put it in opposite orders, each by more than any stated margin, and it's otherwise too close to tell if one is within that margin. Signs are counted likewise. A percentage is null where the mean size is within the margin. Agreement between methods doesn't show that they're right.", "quantities": [{"quantity": "the harmonic wavenumber of the highest local vibrational mode of the defect's light atoms and their neighbours, in cm⁻¹", "methods_and_checks": ["Plane-wave PAW DFT in VASP, by finite displacements, in cells of 64 to 224 sites. Each method relaxes the defect itself, on one fixed lattice. A mode counts as local only outside the host's phonon bands, so a defect with none may still vibrate faster than one whose mode lies in a gap between them. Another method's value is for the mode that is highest in r²SCAN, though it may not be that method's own highest. It's r²SCAN's value times their ratio, which may be from a smaller cell or fewer k-points. A small v is a vacancy. For modes of heavier atoms, r²SCAN passed a check against 45 measured lines in semiconductors, with none in an oxide. It found no mode for one. Its harmonic values of the rest were 2.0% off on average and 9% at worst, and its changes between defects in one host were 8% off, with the right sign in 269 of the 270 that were over 3%. HSE06 was about 2% off, and PBEsol and RPBE 3 to 4% too low."], "members": [{"member": "zinc-blende GaP", "note": "In r²SCAN it lies 26% above the host's phonon bands. The light atom with the largest share is N (92%), which is nearest to Ga at 2.03 Å and Ga at 2.05 Å.", "r²SCAN": 503.0, "HSE06": 509.0, "PBEsol": 479.0, "RPBE": 482.0}, {"member": "zinc-blende InP", "note": "In r²SCAN it lies 31% above the host's phonon bands. The light atom with the largest share is N (94%), which is nearest to In at 2.24 Å and In at 2.24 Å.", "r²SCAN": 448.0, "HSE06": 453.0}], "agreement": {"margin": 10.0, "all methods": {"on_each_member's_sign": {"agree": 2, "disagree": 0}, "on_each_pair's_order": {"agree": 1, "disagree": 0}}, "HSE06 against r²SCAN": {"on_each_member's_sign": {"agree": 2, "disagree": 0}, "on_each_pair's_order": {"agree": 1, "disagree": 0}, "mean_difference": 5.5, "mean_absolute_difference_as_percent_of_the_mean_size": 1.2, "mean_absolute_difference_in_changes_between_members_as_percent_of_their_mean_size": 1.8}}}]}